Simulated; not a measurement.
{"formula": "Y4NiCu3", "space_group": "Pm", "property": "Bader charges", "method": {"name": "r²SCAN, with Bader's analysis of the density", "program": "our DFT code", "known_error": "In our tests on over 100 crystals, our DFT code's and VASP's mean charges of an element differed by 0.01 e in the median, and by about 0.3 e at most, in perchlorates, where our DFT code's match a calculation with all the electrons."}, "notes": ["A Bader charge is not an oxidation state: in a salt it's usually smaller, and in an alloy it also counts how the atoms share the space.", "Our own script averages the atoms' charges, and gives any maximum of the density on a bond between two like atoms of a non-metal or metalloid to those atoms.", "Electrons between the atoms, as in an electride, count as an atom's unless the density has a maximum there."], "structure": {"cell": {"a": 5.348, "b": 4.411, "c": 7.155, "beta": 90.21}, "sites": [["Y", "1a", 0, 0, 0], ["Y", "1a", 0.2381, 0, 0.509], ["Y", "1b", 0.5024, 0.5, 0.1323], ["Y", "1b", 0.7275, 0.5, 0.6468], ["Ni", "1a", 0.4893, 0, 0.8545], ["Cu", "1a", 0.7485, 0, 0.3548], ["Cu", "1b", 0.2406, 0.5, 0.7885], ["Cu", "1b", 0.9896, 0.5, 0.2938]], "relaxed_in": "r²SCAN", "starting_structure": "a guess, made by putting other elements into another crystal's structure, and relaxing or resizing it with learned potentials"}, "values": {"mean_charges_e": {"Y": 1.48, "Ni": -1.67, "Cu": -1.42}, "mean_basin_volumes_Å3": {"Y": 17.6, "Ni": 25.1, "Cu": 24.4}}, "ground_state": {"method": "r²SCAN", "program": "our DFT code", "energy_above_hull_meV_per_atom": 0, "magnetic_order": "none"}, "run_times": {"this_property": ["Our DFT code, r²SCAN single point with Bader charges (8 atoms, 560 k-points): 29 s on 16 vCPUs (AMD EPYC)."]}}